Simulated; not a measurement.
{"title": "H dissolved in Al₃Sc, between its sites and at its vacancies", "series": ["H in intermetallic compounds, at vacancies", "H in intermetallic compounds, between the sites", "Light impurities in Al₃Sc, at Al vacancies", "Light impurities in Al₃Sc, at Sc vacancies", "Light impurities in Al₃Sc, between the sites"], "method": "Plane-wave PAW DFT in VASP 6.6.1, in a neutral periodic cell of the ideal crystal, of fixed size, with no spin–orbit coupling. The supercells have no spin, though PBEsol tested the guest's main structures for a moment. The learned potentials PET-OMat-S 1.0 and PET-MAD-S 1.6 proposed structures and shaped the optimiser's steps, and give none of the values. r²SCAN relaxed them with quicker settings: a coarse 2×2×2 k-mesh, a smearing of 0.2 eV, a cutoff of 400 eV, and softer PAW datasets, some with fewer semicore shells. Those also gave the guest's force constants, by central differences with the host held still. Its final energies are single points at 500 eV, with the recommended or harder datasets, on a 5×5×5 mesh in the coarse mesh's density (Harris's energy), extrapolated from a smearing of 0.1 eV to none. For those each structure was given any symmetry that it had within 0.1 Å, and stretched to those datasets' lattice, which was relaxed at 800 eV. r²SCAN+rVV10, PBEsol and RPBE gave single points at those structures on the coarse mesh, stretched to each one's own lattice (for r²SCAN+rVV10 only to first order, by the pressure), and take r²SCAN's correction for the mesh and its force constants. Each relaxed its own gases and elements.", "search": "Each potential relaxed the guest from starts all over the crystal and within 2.8 Å of each vacancy, and shook the lowest forms. Forms with a neighbour of another element in the vacancy, and the guest at that neighbour's site, were also sought. r²SCAN screened the unlike low ones by single points, and relaxed the likeliest. A lower form can be missed, and the guest meets no other defect or guest. Twenty random cases were searched again, harder and from another seed but with the same potentials. They gave no lower interstitial, and one trap that was 0.04 eV lower. ", "definitions": "A solution energy is that of putting one guest atom in the crystal, in the lowest form found, and is positive where that costs energy. It's static unless it has the zero-point energies, of the guest and the gas alone. At a vacancy the guest may take the empty site or lie beside it, and the removed atom joins its own pure element (face-centred cubic Al; hexagonal close-packed Sc), so those energies are lower in a crystal that is poor in that element, and the sites are not for one equilibrium. A binding energy is that gained when an interstitial guest meets a vacancy that is already there. A solubility is the guests per host atom in equilibrium with 1 bar of each named gas, for an ideal gas and guests that don't meet. Above about −2 it only says how far the guest's activity must fall for the solution to be dilute, and any compound that the guest forms with the host would cap it. Values at a temperature count the guest's own harmonic vibrations and its equivalent places, but not the host's vibrations, expansion, melting or changes of phase, which can be worth a decade or two. A relaxation volume is the defect's swelling of the crystal at a fixed shape: the rise in the cell's pressure times its volume, over the bulk modulus for an even scaling of the perfect crystal. A free crystal's can differ much where the crystal is anisotropic or its atoms shift under pressure, and a small one even in sign. The strain energy is roughly what the even swelling would release, and hasn't been taken off.", "known_errors": "We found no sound measurement for this sort of guest and host, so these values are unchecked. In tests, a still finer mesh moved solution and binding energies by up to 0.07 eV (6%) in eight cases, harder datasets at 600 eV by up to 0.04 eV (1%) in six, and a self-consistent density moved five solution energies by up to 0.03 eV (1%). Seventeen metals' vacancies were within 3% of a second program's. The fine mesh's own correction can be 0.6 eV (20 to 60%), so the other methods, which borrow it, aren't wholly independent. The cell's size wasn't tested. Relaxation volumes come from the coarse mesh, and were up to 12% off for five interstitials, and probably about 20% for copper's vacancy, though one doubtful test gave 50%.", "host": {"name": "Al₃Sc", "structure": "Cu₃Au type", "space_group": "Pm-3m (221)", "r²SCAN lattice constants, Å": [4.087, 4.087, 4.087], "r²SCAN bulk modulus, under a uniform stretch with no relaxation, GPa": 92, "supercell": "108 sites, about 12 Å or more from their images", "formation energy, eV per atom": {"r²SCAN": -0.49, "r²SCAN+rVV10": -0.49, "PBEsol": -0.47, "RPBE": -0.44}, "r²SCAN mean Bader charges, e": {"Al": -0.42, "Sc": 1.25}}, "forms": {"as an interstitial": {"solution energy, eV": {"from H₂ gas": {"static": {"r²SCAN": 0.71, "r²SCAN+rVV10": 0.68, "PBEsol": 0.53, "RPBE": 0.81}, "with zero-point energies": {"r²SCAN": 0.75, "r²SCAN+rVV10": 0.72, "PBEsol": 0.58, "RPBE": 0.86}}}, "agreement": "r²SCAN, r²SCAN+rVV10, PBEsol and RPBE put the static solution energy from H₂ gas from 0.53 to 0.81 eV, a spread of 39% of r²SCAN's value.", "log₁₀ of the solubility in this form": {"under H₂": {"100 °C": {"r²SCAN": -12.3, "r²SCAN+rVV10": -11.9, "PBEsol": -10.1, "RPBE": -13.8}, "400 °C": {"r²SCAN": -8.1, "r²SCAN+rVV10": -7.8, "PBEsol": -6.9, "RPBE": -8.9}, "800 °C": {"r²SCAN": -6.1, "r²SCAN+rVV10": -5.9, "PBEsol": -5.3, "RPBE": -6.6}}}, "r²SCAN's lowest form": {"form": "The guest lies 1.69 Å from the nearest site, which is one of Al.", "guest's nearest atoms' distances, Å": {"Al": [1.82, 1.82], "Sc": [2.07, 2.07]}, "guest's Bader charge, e": -1.08, "guest's Bader volume, Å³": 7.6, "quanta of the guest's vibrations, meV": [87, 124, 141], "relaxation volume, Å³": 2.7, "strain energy of the fixed cell, eV": 0.0, "atoms around the guest (x y z from it, Å)": "Al 0.00 1.76 -0.47; Al 0.00 -0.47 1.76; Sc -1.99 -0.39 -0.39; Sc 1.99 -0.39 -0.39; Al 0.00 -2.51 -0.42; Al 0.00 -0.42 -2.51; Al -2.06 1.66 1.66; Al 2.06 1.66 1.66"}, "other low forms": [{"static energy over that form, eV": {"r²SCAN": 0.0, "r²SCAN+rVV10": 0.01, "PBEsol": 0.06, "RPBE": 0.0}, "in r²SCAN": {"form": "The guest lies 1.72 Å from the nearest site, which is one of Al.", "guest's nearest atoms' distances, Å": {"Al": [1.84, 1.84, 1.84], "Sc": [1.92]}, "guest's Bader charge, e": -1.13, "guest's Bader volume, Å³": 7.9, "quanta of the guest's vibrations, meV": [121, 121, 154], "relaxation volume, Å³": 3.8, "strain energy of the fixed cell, eV": 0.0, "atoms around the guest (x y z from it, Å)": "Al 0.96 -1.24 -0.96; Al -1.24 0.96 -0.96; Al 0.96 0.96 1.24; Sc -1.11 -1.11 1.11; Al 0.91 0.91 -2.94; Al 2.94 0.91 -0.91; Al 0.91 2.94 -0.91; Sc 2.98 -1.13 1.13; Sc -1.13 -1.13 -2.98; Sc -1.13 2.98 1.13; Al -3.17 -1.12 -0.93; Al -1.12 -3.17 -0.93; Al -3.17 0.93 1.12; Al 0.93 -3.17 1.12; Al 0.93 -1.12 3.17; Al -1.12 0.93 3.17"}}, {"static energy over that form, eV": {"r²SCAN": 0.31, "r²SCAN+rVV10": 0.31, "PBEsol": 0.3, "RPBE": 0.29}, "in r²SCAN": {"form": "The guest lies 2.04 Å from the nearest site, which is one of Al.", "guest's nearest atoms' distances, Å": {"Al": [2.01, 2.01, 2.01, 2.01, 2.01, 2.01]}, "guest's Bader charge, e": -1.35, "guest's Bader volume, Å³": 7.9, "quanta of the guest's vibrations, meV": [101, 101, 101], "relaxation volume, Å³": 2.7, "strain energy of the fixed cell, eV": 0.0, "atoms around the guest (x y z from it, Å)": "Al 0.00 0.00 -2.01; Al 0.00 -2.01 0.00; Al -2.01 0.00 0.00; Al 2.01 0.00 0.00; Al 0.00 2.01 0.00; Al 0.00 0.00 2.01; Sc -2.05 -2.05 -2.05; Sc 2.05 -2.05 -2.05"}}]}, "at the Al vacancy": {"lone vacancy's formation energy, eV": {"r²SCAN": 1.53, "r²SCAN+rVV10": 1.59, "PBEsol": 1.6, "RPBE": 1.36}, "solution energy, with the making of the vacancy, eV": {"from H₂ gas": {"static": {"r²SCAN": 1.6, "r²SCAN+rVV10": 1.62, "PBEsol": 1.53, "RPBE": 1.59}, "with zero-point energies": {"r²SCAN": 1.62, "r²SCAN+rVV10": 1.64, "PBEsol": 1.55, "RPBE": 1.61}}}, "binding energy, eV": {"static": {"r²SCAN": 0.64, "r²SCAN+rVV10": 0.65, "PBEsol": 0.6, "RPBE": 0.59}, "with zero-point energies": {"r²SCAN": 0.66, "r²SCAN+rVV10": 0.67, "PBEsol": 0.62, "RPBE": 0.61}}, "agreement": "r²SCAN, r²SCAN+rVV10, PBEsol and RPBE put the static binding energy from 0.59 to 0.65 eV, a spread of 9% of r²SCAN's value.", "log₁₀ of the vacancies per host atom that would trap half of the guests": {"100 °C": {"r²SCAN": -9.3, "r²SCAN+rVV10": -9.4, "PBEsol": -8.8, "RPBE": -8.6}, "400 °C": {"r²SCAN": -5.3, "r²SCAN+rVV10": -5.4, "PBEsol": -5.1, "RPBE": -4.9}, "800 °C": {"r²SCAN": -3.5, "r²SCAN+rVV10": -3.5, "PBEsol": -3.4, "RPBE": -3.2}}, "in r²SCAN": {"form": "The guest lies 1.44 Å from the nearest site, which is one of Al. Site with no atom of its own within 0.7 Å: Al (1.4 Å from the guest).", "guest's nearest atoms' distances, Å": {"Al": [1.78], "Sc": [2.12, 2.12]}, "guest's Bader charge, e": -0.79, "guest's Bader volume, Å³": 8.5, "quanta of the guest's vibrations, meV": [68, 118, 123], "relaxation volume, Å³": -0.9, "strain energy of the fixed cell, eV": 0.0, "atoms around the guest (x y z from it, Å)": "Al 0.69 0.00 1.64; Sc 0.67 -1.97 -0.43; Sc 0.67 1.97 -0.43; Al 0.68 0.00 -2.52; Al 2.79 0.00 -0.47; Al -1.39 -2.06 1.60; Al -1.39 2.06 1.60; Al -1.37 -2.02 -2.48; Al -1.37 2.02 -2.48"}}, "at the Sc vacancy": {"lone vacancy's formation energy, eV": {"r²SCAN": 2.48, "r²SCAN+rVV10": 2.55, "PBEsol": 2.49, "RPBE": 2.18}, "solution energy, with the making of the vacancy, eV": {"from H₂ gas": {"static": {"r²SCAN": 3.05, "r²SCAN+rVV10": 3.08, "PBEsol": 2.85, "RPBE": 2.84}, "with zero-point energies": {"r²SCAN": 3.04, "r²SCAN+rVV10": 3.07, "PBEsol": 2.85, "RPBE": 2.84}}}, "binding energy, eV": {"static": {"r²SCAN": 0.15, "r²SCAN+rVV10": 0.15, "PBEsol": 0.17, "RPBE": 0.14}, "with zero-point energies": {"r²SCAN": 0.2, "r²SCAN+rVV10": 0.2, "PBEsol": 0.22, "RPBE": 0.19}}, "agreement": "r²SCAN, r²SCAN+rVV10, PBEsol and RPBE put the static binding energy from 0.14 to 0.17 eV, a spread of 20% of r²SCAN's value.", "log₁₀ of the vacancies per host atom that would trap half of the guests": {"100 °C": {"r²SCAN": -3.1, "r²SCAN+rVV10": -3.1, "PBEsol": -3.4, "RPBE": -3.0}, "400 °C": {"r²SCAN": -2.0, "r²SCAN+rVV10": -2.0, "PBEsol": -2.2, "RPBE": -2.0}, "800 °C": {"r²SCAN": -1.5, "r²SCAN+rVV10": -1.5, "PBEsol": -1.7, "RPBE": -1.5}}, "in r²SCAN": {"form": "The guest lies 1.88 Å from the nearest site, which is one of Al. Site with no atom of its own within 0.7 Å: Sc (2.1 Å from the guest).", "guest's nearest atoms' distances, Å": {"Al": [1.91, 1.91, 2.23, 2.23], "Sc": [2.01]}, "guest's Bader charge, e": -1.11, "guest's Bader volume, Å³": 9.1, "quanta of the guest's vibrations, meV": [49, 72, 136], "relaxation volume, Å³": -4.8, "strain energy of the fixed cell, eV": 0.0, "atoms around the guest (x y z from it, Å)": "Al 0.05 1.90 -0.18; Al 0.05 -0.18 1.90; Sc -2.00 -0.16 -0.16; Al 0.05 -2.22 -0.18; Al 0.05 -0.18 -2.22; Al 2.05 1.83 1.83; Al -2.04 1.88 1.88; Al 2.05 -2.16 1.82; Al 2.05 1.82 -2.16"}}}, "run_times": ["a perfect crystal, relaxed in r²SCAN in VASP, 4 runs (1 to 4 atoms): 45 to 265 s each on 32 vCPUs (AMD EPYC).", "a perfect crystal, relaxed in PBEsol in VASP, 3 runs (1 to 4 atoms): 27 to 106 s each on 32 vCPUs (AMD EPYC).", "a perfect crystal, relaxed in RPBE in VASP, 3 runs (1 to 4 atoms): 27 to 97 s each on 32 vCPUs (AMD EPYC).", "a perfect crystal, relaxed in r²SCAN+rVV10 in VASP, 3 runs (1 to 4 atoms): 52 to 306 s each on 32 vCPUs (AMD EPYC).", "a reference gas, relaxed in r²SCAN in VASP, with its vibrations (2 atoms): 197 s on 16 vCPUs (AMD EPYC).", "a reference gas, relaxed in PBEsol in VASP, with its vibrations (2 atoms): 195 s on 16 vCPUs (AMD EPYC).", "a reference gas, relaxed in RPBE in VASP, with its vibrations (2 atoms): 90 s on 16 vCPUs (AMD EPYC).", "a reference gas, relaxed in r²SCAN+rVV10 in VASP, with its vibrations (2 atoms): 550 s on 16 vCPUs (AMD EPYC).", "single points in r²SCAN and r²SCAN+rVV10 in VASP, with Bader charges by critic2, and r²SCAN's levels on the fine mesh, 10 runs (107 to 109 atoms): 1,318 to 3,668 s each on 32 vCPUs (AMD EPYC, Intel Xeon).", "a PBEsol single point in VASP, on the coarse mesh, 10 runs (107 to 109 atoms): 264 to 492 s each on 16 vCPUs (AMD EPYC, Intel Xeon).", "a RPBE single point in VASP, on the coarse mesh, 10 runs (107 to 109 atoms): 377 to 884 s each on 16 vCPUs (AMD EPYC).", "a search for forms and paths with the learned potential PET-OMat-S 1.0, which only proposes structures (109 atoms): 786 s on 8 vCPUs (AMD EPYC).", "a search for forms and paths with the learned potential PET-MAD-S 1.6, which only proposes structures (109 atoms): 2,963 s on 8 vCPUs (AMD EPYC).", "the choice of the next runs, with any further paths from the learned potential PET-OMat-S 1.0, 7 runs: 2 to 4 s each on 4 vCPUs (AMD EPYC, Intel Xeon).", "a r²SCAN single point in VASP, to screen a proposed structure, 22 runs (107 to 109 atoms): 266 to 1,937 s each on 16 vCPUs (AMD EPYC, Intel Xeon).", "a r²SCAN relaxation in VASP, with the guest's force constants, 10 runs (108 to 109 atoms): 882 to 2,606 s each on 32 vCPUs (AMD EPYC, Intel Xeon).", "a r²SCAN search for a saddle in VASP, with the guest's force constants and a descent to its ends, 4 runs (109 atoms): 1,760 to 3,325 s each on 32 vCPUs (AMD EPYC).", "PBEsol single points in VASP, with and without spin, 4 runs (108 to 109 atoms): 617 to 1,082 s each on 16 vCPUs (AMD EPYC, Intel Xeon).", "a search for single sites' forms with the learned potential PET-MAD-S 1.6, which only proposes structures, 2 runs (107 atoms): 406 to 412 s each on 4 vCPUs (AMD EPYC).", "a search for single sites' forms with the learned potential PET-OMat-S 1.0, which only proposes structures, 2 runs (107 atoms): 220 to 235 s each on 4 vCPUs (AMD EPYC).", "a r²SCAN relaxation in VASP, 2 runs (107 atoms): 782 to 857 s each on 32 vCPUs (AMD EPYC).", "a search for the guest's forms at a vacancy with the learned potential PET-OMat-S 1.0, which only proposes structures, 4 runs (108 atoms): 66 to 114 s each on 8 vCPUs (AMD EPYC, Intel Xeon).", "a search for the guest's forms at a vacancy with the learned potential PET-MAD-S 1.6, which only proposes structures, 2 runs (108 atoms): 167 to 195 s each on 8 vCPUs (AMD EPYC, Intel Xeon)."]}